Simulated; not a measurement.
{"material": "Pbcn Rh₂O₃(100) on Cmc2₁ Zn₂PN₃(100)", "family": "junctions of semiconductors and insulators", "design": {"substrate": "Zn2PN3", "film": "Rh2O3", "fit": 1}, "method": "One abrupt interface between two stoichiometric slabs in vacuum, at 0 K, with the film strained to the substrate. Indices are on the axes of each space group's standard setting. Each crystal was relaxed beforehand in r²SCAN+rVV10 in VASP. The learned potential PET-MAD ranked its faces and endings, and with D3 chose the arrangement, and but for magnetic metals and some other magnets set the film's thinning and inner displacements and each slab's far face, which DFT holds as they are. r²SCAN+rVV10 in our DFT code (PAW, 480 eV, dipole correction) relaxed up to 6 Å on each side of the interface, and the same atoms of each slab alone, for up to three pairs of endings. The values are those of the pair with the highest work of separation less the cost of its two cuts, which is the potential's less what the bare slabs gain in DFT. Band edges are those of the unstrained bulk crystals in HSE06, plus any spin–orbit shift from r²SCAN in VASP, lined up by the atoms' potentials in each slab's middle, and followed to the interface along any field there.", "check_against_measurements": {"summary": "The valence offsets were compared with published measurements on 103 pairs, whatever face was measured, and the conduction offsets on 40, many of them derived from measured gaps. They were 0.91 and 0.93 eV off (root mean square). Half of the valence offsets were within 0.38 eV, but 19 missed by over 1 eV, and the worst by 3.9 eV. Sorted afterwards, those with a face that is said to be made neutral by a partly filled plane, or with a warning of a field, did no better than predicting no change, and those with a gap of over 6 eV were about 1.2 eV off. The work and the dipole are unchecked. About a fifth of the library was added after this comparison: most of its magnets, ordered alloys and semimetals, every crystal of over 24 atoms, and those with Pr, Nd or a noble gas.", "properties": {"valence offset": {"bar": "missed, with a mean error in a change of 0.92 eV, against a bar of 0.35 and 1.76 for predicting no change", "least_change_taken_as_resolved": "0.95 eV"}, "conduction offset": {"bar": "missed, with a mean error in a change of 0.70 eV, against a bar of 0.35 and 1.42 for predicting no change", "least_change_taken_as_resolved": "0.95 eV"}}}, "warnings": ["Nothing tests how far the two crystals would react in time, or whether this interface could be grown. Other faces, endings or oxygen contents can give very different values."], "substrate": {"formula": "Zn2PN3", "space_group": "Cmc2_1", "lattice_lengths_A": [9.309, 5.438, 4.92], "face": "(100)", "cells_in_the_ending": 1, "outer_planes_before_relaxing": "Zn₂N₂, P₂N₂ at 1.5 Å, Zn₂N₂ at 3.0 Å", "on_the_relaxed_bare_face": "each element's outermost atom lies at a depth of 0.0 Å for N, 0.1 Å for Zn and 1.3 Å for P", "hse06_gap_eV": 4.21, "r2scan_rvv10_gap_without_spin_orbit_coupling_eV": 3.13, "spin_orbit_coupling_included": true, "bare_ionisation_energy_eV": 6.09, "bare_electron_affinity_eV": 1.88}, "film": {"formula": "Rh2O3", "space_group": "Pbcn", "lattice_lengths_A": [7.244, 5.177, 5.38], "face": "(100)", "cells_in_the_ending": 1, "outer_planes_before_relaxing": "O₂, Rh₂ at 0.3 Å, O₂ at 1.1 Å, Rh₂ at 1.9 Å", "on_the_relaxed_bare_face": "each element's outermost atom lies at a depth of 0.0 Å for O and 0.3 Å for Rh", "note": "The lattice lengths are the unstrained crystal's, and the bare levels the strained film's.", "hse06_gap_eV": 2.56, "r2scan_rvv10_gap_without_spin_orbit_coupling_eV": 0.99, "spin_orbit_coupling_included": true, "bare_ionisation_energy_eV": 6.11, "bare_electron_affinity_eV": 3.54}, "fit": "1 cell of Rh₂O₃(100) on 1 of Zn₂PN₃(100), with [010] along [001], in 26.8 Å² and 118 atoms; the film is strained by +1.1% and −5.0% in the plane and +1.7% along its normal", "values": {"valence_offset_eV": 0.74, "conduction_offset_eV": -0.91, "work_of_separation_J_per_m2": 3.08, "shortest_distance_across_A": 1.96, "interface_dipole_eV": 0.75, "alignment": "straddling (type I), with the lower conduction edge in Rh₂O₃ and the higher valence edge in Rh₂O₃"}, "standard_errors": {}, "definitions": {"valence_offset_eV": "The film's valence edge less the substrate's.", "conduction_offset_eV": "The film's conduction edge less the substrate's.", "work_of_separation_J_per_m2": "The energy to part the interface into two relaxed slabs, with the film still strained.", "shortest_distance_across_A": "The shortest distance between an atom of the substrate and one of the film.", "interface_dipole_eV": "How far joining raises the film's levels against the substrate's, from where a common vacuum level puts them."}, "search": ["the learned potential PET-MAD, with D3's dispersion, relaxed 32 placings, and has a work of separation of 3.02 J/m² for this one", "Zn₂PN₃ ends, before relaxing and in one cell of its face, in Zn₂N₂, P₂N₂ at 1.5 Å, Zn₂N₂ at 3.0 Å", "Rh₂O₃ ends, before relaxing and in one cell of its face, in O₂, Rh₂ at 0.3 Å, O₂ at 1.1 Å, Rh₂ at 1.9 Å"], "other_endings": [], "bonding": "shortest distance across 1.96 Å (O–Zn, the film's atom first); contacts within 1.17 times their covalent radii and 0.7 Å of both atoms' shortest: O–Zn 7.5 per nm² at 1.96–1.99 Å, Rh–N 7.5 per nm² at 2.12 Å", "structure": {"cell_A": [[4.92, 0.0, 0.0], [0.0, 5.438, 0.0], [0.0, 0.0, 56.0]], "symbols": "Zn Zn N N P P N N N N Zn Zn Zn Zn N N P P N N N N Zn Zn Zn Zn N N P P N N N N Zn Zn Zn Zn N N P P N N N N Zn Zn O O Rh Rh O O Rh Rh O O O O Rh Rh O O Rh Rh O O O O Rh Rh O O Rh Rh O O O O Rh Rh O O Rh Rh O O O O Rh Rh O O Rh Rh O O O O Rh Rh O O Rh Rh O O O O Rh Rh O O Rh Rh O O", "substrate_atoms": 48, "positions_from_the_learned_potential_A": [[2.55, 3.49, 6.7], [0.09, 1.95, 6.69], [4.45, 3.79, 6.61], [1.99, 1.64, 6.61], [2.39, 0.88, 7.96], [4.85, 4.56, 7.96], [4.11, 0.65, 7.98], [1.65, 4.79, 7.98], [2.0, 1.65, 9.34], [4.46, 3.79, 9.34], [0.0, 1.85, 9.56], [2.47, 3.58, 9.56], [2.46, 0.87, 11.11], [4.92, 4.57, 11.11], [4.45, 1.07, 11.31], [1.99, 4.37, 11.31], [2.4, 3.59, 12.66], [4.86, 1.85, 12.66], [4.1, 3.36, 12.66], [1.64, 2.08, 12.66], [1.99, 4.37, 14.0], [4.45, 1.07, 14.0], [4.92, 4.57, 14.19], [2.46, 0.87, 14.19], [2.46, 3.58, 15.78], [4.92, 1.85, 15.78], [4.45, 3.79, 15.97], [1.99, 1.65, 15.97], [2.4, 0.87, 17.31], [4.86, 4.57, 17.31], [4.1, 0.64, 17.31], [1.64, 4.79, 17.31], [1.98, 1.66, 18.65], [4.44, 3.78, 18.65], [4.91, 1.85, 18.85], [2.45, 3.59, 18.83], [2.45, 0.87, 20.41], [0.0, 4.57, 20.4], [4.44, 1.06, 20.64], [1.99, 4.38, 20.6], [2.41, 3.62, 21.95], [4.85, 1.86, 21.97], [4.11, 3.37, 21.95], [1.63, 2.11, 21.96], [2.05, 4.46, 23.25], [4.39, 1.07, 23.31], [4.91, 4.59, 23.42], [2.44, 0.97, 23.4], [1.51, 4.76, 49.39], [0.38, 2.04, 49.39], [2.11, 1.18, 49.06], [4.69, 3.9, 49.06], [3.11, 2.76, 48.35], [3.7, 0.04, 48.35], [4.62, 1.59, 47.53], [2.19, 4.31, 47.53], [0.39, 3.53, 47.17], [1.5, 0.81, 47.17], [3.96, 0.77, 45.72], [2.85, 3.49, 45.72], [4.63, 4.3, 45.39], [2.18, 1.58, 45.39], [1.24, 0.03, 44.61], [0.65, 2.75, 44.61], [2.18, 3.93, 43.82], [4.64, 1.21, 43.81], [2.85, 2.0, 43.48], [3.96, 4.72, 43.48], [1.5, 4.73, 42.04], [0.39, 2.0, 42.04], [2.18, 1.21, 41.71], [4.64, 3.93, 41.71], [3.12, 2.75, 40.92], [3.7, 0.03, 40.92], [4.64, 1.57, 40.13], [2.18, 4.29, 40.13], [0.39, 3.49, 39.8], [1.5, 0.78, 39.8], [3.96, 0.77, 38.35], [2.85, 3.49, 38.36], [4.64, 4.29, 38.03], [2.18, 1.57, 38.02], [1.24, 0.03, 37.24], [0.66, 2.75, 37.24], [2.18, 3.93, 36.45], [4.64, 1.21, 36.44], [2.85, 2.0, 36.11], [3.96, 4.72, 36.11], [1.5, 4.73, 34.67], [0.39, 2.0, 34.67], [2.18, 1.21, 34.34], [4.64, 3.93, 34.34], [3.12, 2.75, 33.55], [3.7, 0.03, 33.55], [4.64, 1.57, 32.76], [2.18, 4.29, 32.76], [0.39, 3.49, 32.43], [1.5, 0.78, 32.43], [3.96, 0.77, 30.99], [2.85, 3.49, 30.99], [4.64, 4.29, 30.66], [2.18, 1.57, 30.66], [1.24, 0.03, 29.87], [0.66, 2.75, 29.87], [2.18, 3.93, 29.08], [4.63, 1.21, 29.08], [2.84, 2.01, 28.74], [3.97, 4.72, 28.73], [1.52, 4.69, 27.32], [0.36, 1.99, 27.31], [2.17, 1.22, 26.96], [4.63, 3.93, 26.94], [3.1, 2.75, 26.09], [3.7, 0.04, 26.1], [4.66, 1.62, 25.34], [2.13, 4.33, 25.37], [0.34, 3.51, 25.05], [1.5, 0.78, 25.11]], "relaxed_positions_A": [[2.55, 3.49, 6.7], [0.09, 1.95, 6.69], [4.45, 3.79, 6.61], [1.99, 1.64, 6.61], [2.39, 0.88, 7.96], [4.85, 4.56, 7.96], [4.11, 0.65, 7.98], [1.65, 4.79, 7.98], [2.0, 1.65, 9.34], [4.46, 3.79, 9.34], [0.0, 1.85, 9.56], [2.47, 3.58, 9.56], [2.46, 0.87, 11.11], [4.92, 4.57, 11.11], [4.45, 1.07, 11.31], [1.99, 4.37, 11.31], [2.4, 3.59, 12.66], [4.86, 1.85, 12.66], [4.1, 3.36, 12.66], [1.64, 2.08, 12.66], [1.99, 4.37, 14.0], [4.45, 1.07, 14.0], [4.92, 4.57, 14.19], [2.46, 0.87, 14.19], [2.46, 3.58, 15.78], [4.92, 1.85, 15.78], [4.45, 3.79, 15.97], [1.99, 1.65, 15.97], [2.4, 0.87, 17.31], [4.86, 4.57, 17.31], [4.1, 0.64, 17.31], [1.64, 4.79, 17.31], [1.98, 1.66, 18.66], [4.45, 3.78, 18.66], [4.92, 1.85, 18.86], [2.46, 3.58, 18.84], [2.45, 0.87, 20.43], [0.0, 4.58, 20.42], [4.44, 1.06, 20.64], [1.99, 4.38, 20.6], [2.41, 3.61, 21.96], [4.84, 1.87, 21.98], [4.1, 3.38, 21.94], [1.62, 2.11, 21.95], [2.04, 4.45, 23.26], [4.39, 1.08, 23.33], [4.9, 4.6, 23.45], [2.44, 0.96, 23.4], [1.52, 4.75, 49.38], [0.39, 2.04, 49.38], [2.12, 1.17, 49.05], [4.7, 3.89, 49.05], [3.11, 2.75, 48.34], [3.71, 0.03, 48.34], [4.63, 1.58, 47.52], [2.2, 4.3, 47.52], [0.4, 3.52, 47.16], [1.51, 0.8, 47.16], [3.97, 0.76, 45.71], [2.86, 3.48, 45.71], [4.64, 4.29, 45.38], [2.19, 1.57, 45.38], [1.24, 0.03, 44.6], [0.66, 2.74, 44.6], [2.18, 3.92, 43.81], [4.64, 1.2, 43.8], [2.86, 2.0, 43.47], [3.97, 4.72, 43.47], [1.51, 4.72, 42.03], [0.4, 2.0, 42.03], [2.18, 1.2, 41.7], [4.64, 3.92, 41.7], [3.12, 2.74, 40.91], [3.71, 0.02, 40.91], [4.64, 1.56, 40.12], [2.19, 4.28, 40.12], [0.4, 3.49, 39.79], [1.51, 0.77, 39.79], [3.97, 0.77, 38.34], [2.86, 3.49, 38.35], [4.65, 4.28, 38.02], [2.18, 1.56, 38.02], [1.24, 0.03, 37.23], [0.66, 2.74, 37.23], [2.18, 3.92, 36.44], [4.64, 1.2, 36.43], [2.86, 2.0, 36.1], [3.97, 4.72, 36.1], [1.51, 4.72, 34.66], [0.4, 2.0, 34.66], [2.18, 1.2, 34.33], [4.64, 3.92, 34.33], [3.12, 2.74, 33.54], [3.71, 0.02, 33.54], [4.64, 1.56, 32.75], [2.19, 4.28, 32.75], [0.4, 3.49, 32.42], [1.51, 0.77, 32.42], [3.97, 0.77, 30.98], [2.86, 3.49, 30.98], [4.65, 4.28, 30.65], [2.18, 1.56, 30.65], [1.25, 0.02, 29.86], [0.66, 2.74, 29.86], [2.19, 3.92, 29.08], [4.64, 1.2, 29.08], [2.86, 2.0, 28.73], [3.97, 4.72, 28.73], [1.53, 4.69, 27.32], [0.37, 1.99, 27.31], [2.18, 1.22, 26.96], [4.63, 3.94, 26.95], [3.1, 2.75, 26.09], [3.71, 0.04, 26.11], [4.66, 1.63, 25.36], [2.14, 4.34, 25.38], [0.36, 3.5, 25.06], [1.5, 0.79, 25.11]], "largest_force_eV_per_A": 0.045}, "run_times": ["structure search with the learned potential PET-MAD and D3 (118 atoms): 326 s on 16 vCPUs (AMD EPYC).", "r²SCAN+rVV10 potentials and edges of a bulk crystal in our DFT code, 2 runs (12 to 20 atoms): 5 to 10 s each on 16 vCPUs (AMD EPYC).", "HSE06 band edges of a bulk crystal in our DFT code (12 atoms): 9 s on 16 vCPUs (AMD EPYC).", "HSE06 band edges of a bulk crystal in our DFT code (20 atoms): 6 s on 60 vCPUs (AMD EPYC).", "r²SCAN+rVV10 relaxation of a slab in our DFT code, 3 runs (48 to 118 atoms): 45 to 260 s each on 16 vCPUs (AMD EPYC).", "r²SCAN+rVV10 single point of a slab in our DFT code, 3 runs (48 to 118 atoms): 15 to 92 s each on 16 vCPUs (AMD EPYC)."]}